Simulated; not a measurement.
{"series": "Thermal ALD from [CuI]3 and AlCl3 and then H2", "what_changes": "the film or its face", "about": "These values are gathered from the members' own records, and the series may have further members that aren't given here. A pair of members is compared in the methods that have both. The methods disagree on it if two put it in opposite orders, each by more than any stated margin, and it's otherwise too close to tell if one is within that margin. Signs are counted likewise. A percentage is null where the mean size is within the margin. Agreement between methods doesn't show that they're right.", "quantities": [{"quantity": "the lowest temperature at which the precursor by itself goes on depositing its metal, or a carbide, nitride, oxide or phosphide of it, in K", "methods_and_checks": ["Our own mean-field simulations of thermal ALD on one face of the film, every 25 °C from 50 to 650 °C, with rate constants from plane-wave DFT: rev-vdW-DF2's structures and vibrations, and each functional's single points. Doses are 10 Pa of the precursor for 2 s and 100 Pa of each co-reactant for 10 s. optB88-vdW is close kin to rev-vdW-DF2, and RPBE has no dispersion, which can give a molecule a false barrier to landing. The model has only the film's own surface and buries free carbon only where a quantity says so, so it can miss the decomposition that ends a real window. It assumes that by-products never return, so that an uphill cycle can run, that a dose of Si or B limits itself, and that just one layer of a compound film can react in a cycle, and mixes freely. It also assumes that H and a co-reactant's own species don't crowd the precursor's, though in DFT's layers they do. Many windows rest on that, so a note gives rev-vdW-DF2's value with shared crowding where it differs. Each cycle has its own list of steps, whose choice can change a carbon-bearing precursor's growth hundreds of times, and decide whether there is any. A full layer can jam, since a step's products need their whole size in it, which can give a false lack of growth. Growth can be very sensitive to those sizes: making one residue 7% smaller cut one cycle's a hundredfold, and giving fragments that differ only in H their own sizes, in place of one, moved some onsets by over 200 K, in several functionals alike. Growth counts as the film's where it's near its composition, the precursor doesn't go on depositing with its residues, and no one foreign solid stays favoured, with over one atom a nm² of its foreign elements on the face, through all the doses (in unlimited growth, the precursor's) of the last cycle, or of most of the last ones where they swing. One usually is after some dose, so a real film may be impure. Growth doesn't count as self-limited where a longer dose of the precursor, or of a co-reactant with Al or Zn, was found to raise the deposit steeply, to several layers. All four functionals put every checked deposition from a halide, a carbonyl or RuO4 too far uphill, by about half of its enthalpy's mean size, so a lack of growth, or etching, may be false even where they agree. This model missed our pass mark against published processes (70% of each outcome right, and temperatures within 50 K, better than guessing their median and 75% in order). So did an earlier version, whose cases guided its changes. It ran at its own doses, on flat faces, and is fitted to no case, but wasn't built blind to any. Growth counted, self-limited or not, at any temperature that the paper tried, unless one foreign solid stayed favoured. The figures are rev-vdW-DF2's. Its new cases are too few for a pass. Of 6 processes that grew the metal, it grew it in 3, but all of those are just old cases with one more dose. In 6 that grew an oxide or a nitride, it grew no metal, but nothing else either. For 7 precursors, its temperatures of decomposition were a mean 219 K from the published ones (42% of the absolute temperature; +162 K with its sign), or 120 K (23%; +40 K) if their carbon can become graphite, against 85 K for guessing their median. Many of the published ones are only upper bounds, and one is disputed. On the old cases, which are no test of the changes, it grew the metal in 19 of the 24 that did (RPBE in 4, and rev-vdW-DF2 in 2 if every adsorbate crowds every other), and wrongly in 3 of the 11 that didn't. It was off by 78 K (16%; +58 K) in 18 lowest reported temperatures of growth, against 47 K for guessing, and by 267 K (50%; +255 K) in 8 of decomposition, or 126 K (24%; +37 K) with graphite, against 86 K. Temperatures outside 50 to 650 °C count as those ends, and without graphite 9 of the 15 precursors didn't decompose below 650 °C. Most of the processes that grew the metal burn the ligands of Ru, Rh or Ir, and none confirms the model's growth from a chloride, or of a silicide or an aluminide. The model also missed our pass mark on published processes for Co, Cu, Ni, Pt, W and four nitrides, with no silicide or aluminide among them. They were listed beforehand, but the model was then changed after runs on closely related cycles, and a few weren't calculated. In rev-vdW-DF2 it grew the metal in 13 of 15 that did (7 if every adsorbate crowds every other, and 4 in RPBE), though two of those were only a Cu precursor's own decomposition. The count stayed at 13 until more of nitrogen's steps were added, which made it 14, but that came after these results had been seen, so the gain is no test. It grew the metal in just 2 of 12 more that had been set aside as poorer tests. It grew a conducting nitride in 2 of 10 that did, and only from 450 °C. Of 28 that gave an oxide, another nitride or nothing, it wrongly grew the conductor in 11 (4 with that crowding), and nothing in 14. With O₂ or O₃ as the only co-reactant, all 12 processes of Co, Cu, Ni and W really gave oxides, but it gave the metal in 7. It was off by a mean 122 K (23% of the absolute temperature; +89 K with its sign) in 11 lowest reported temperatures of growth, most of all on the nitrides, against 79 K for guessing their median. In 11 temperatures of decomposition, many only bounds and none on Cu or Ni, it was off by 264 K (51%; +264 K), or 135 K (26%; +84 K) with graphite, against 66 K. Those figures count as 650 °C the 2 that didn't grow below that, and the 7 that didn't decompose (1 with graphite)."], "members": [{"member": "η₂-CuAl(001)", "note": "For this halide the functionals may err downhill. rev-vdW-DF2's enthalpy of 1/4 [CuI]4(g) → Cu(s) + 1/2 I2(g) at 25 °C is 0.16 eV, 62% under ωB97M-V's 0.42 (which uses the metal's measured sublimation), and optB88-vdW's is near it. So their growth, above all by the precursor alone, may be false or begin too cold. Any metal from the precursor by itself grows at this compound face's rates, though it would soon cover the face, so such growth may be false. In rev-vdW-DF2 CuI's dose is over 10,000 times its vapour pressure at 50 to 175 °C, so it would probably just condense there. The model doesn't let it, so any growth there may be false.", "rev-vdW-DF2": 348.0, "r²SCAN+rVV10": 398.0, "optB88-vdW": 373.0, "RPBE": 498.0}, {"member": "θ-CuAl₂(001)", "note": "For this halide the functionals may err downhill. rev-vdW-DF2's enthalpy of 1/4 [CuI]4(g) → Cu(s) + 1/2 I2(g) at 25 °C is 0.16 eV, 62% under ωB97M-V's 0.42 (which uses the metal's measured sublimation), and optB88-vdW's is near it. So their growth, above all by the precursor alone, may be false or begin too cold. Any metal from the precursor by itself grows at this compound face's rates, though it would soon cover the face, so such growth may be false. In rev-vdW-DF2 CuI's dose is over 10,000 times its vapour pressure at 50 to 175 °C, so it would probably just condense there. The model doesn't let it, so any growth there may be false. Near or below the simulated amounts of Cu* and I*, DFT's layers rebuild the face or react, so their saturation is unsure, and a real face may go on reacting.", "rev-vdW-DF2": 398.0, "r²SCAN+rVV10": 498.0, "optB88-vdW": 398.0, "RPBE": 498.0}, {"member": "θ-CuAl₂(101)", "note": "Perhaps lower in rev-vdW-DF2 and r²SCAN+rVV10. For this halide the functionals may err downhill. rev-vdW-DF2's enthalpy of 1/4 [CuI]4(g) → Cu(s) + 1/2 I2(g) at 25 °C is 0.16 eV, 62% under ωB97M-V's 0.42 (which uses the metal's measured sublimation), and optB88-vdW's is near it. So their growth, above all by the precursor alone, may be false or begin too cold. Any metal from the precursor by itself grows at this compound face's rates, though it would soon cover the face, so such growth may be false. In rev-vdW-DF2 CuI's dose is over 10,000 times its vapour pressure at 50 to 175 °C, so it would probably just condense there. The model doesn't let it, so any growth there may be false. Near or below the simulated amounts of Cu* and I*, DFT's layers rebuild the face or react, so their saturation is unsure, and a real face may go on reacting.", "rev-vdW-DF2": 323.0, "r²SCAN+rVV10": 323.0, "optB88-vdW": 348.0, "RPBE": 498.0}], "agreement": {"margin": 25.0, "all methods but RPBE": {"on_each_member's_sign": {"agree": 3, "disagree": 0}, "on_each_pair's_order": {"agree": 1, "disagree": 0, "too_close_to_tell": 2}}, "all methods": {"on_each_member's_sign": {"agree": 3, "disagree": 0}, "on_each_pair's_order": {"agree": 0, "disagree": 0, "too_close_to_tell": 3}}, "r²SCAN+rVV10 against rev-vdW-DF2": {"on_each_member's_sign": {"agree": 3, "disagree": 0}, "on_each_pair's_order": {"agree": 2, "disagree": 0, "too_close_to_tell": 1}, "mean_difference": 50.0, "mean_absolute_difference_as_percent_of_the_mean_size": 14.0, "mean_absolute_difference_in_changes_between_members_as_percent_of_their_mean_size": 133.3}, "optB88-vdW against rev-vdW-DF2": {"on_each_member's_sign": {"agree": 3, "disagree": 0}, "on_each_pair's_order": {"agree": 1, "disagree": 0, "too_close_to_tell": 2}, "mean_difference": 16.7, "mean_absolute_difference_as_percent_of_the_mean_size": 4.7, "mean_absolute_difference_in_changes_between_members_as_percent_of_their_mean_size": 33.3}, "RPBE against rev-vdW-DF2": {"on_each_member's_sign": {"agree": 3, "disagree": 0}, "on_each_pair's_order": {"agree": 0, "disagree": 0, "too_close_to_tell": 3}, "mean_difference": 142.0, "mean_absolute_difference_as_percent_of_the_mean_size": 39.8, "mean_absolute_difference_in_changes_between_members_as_percent_of_their_mean_size": 100.0}}}, {"quantity": "the width of the film's window of self-limited growth up to 400 °C, in K (25 for each temperature in it)", "methods_and_checks": ["Our own mean-field simulations of thermal ALD on one face of the film, every 25 °C from 50 to 650 °C, with rate constants from plane-wave DFT: rev-vdW-DF2's structures and vibrations, and each functional's single points. Doses are 10 Pa of the precursor for 2 s and 100 Pa of each co-reactant for 10 s. optB88-vdW is close kin to rev-vdW-DF2, and RPBE has no dispersion, which can give a molecule a false barrier to landing. The model has only the film's own surface and buries free carbon only where a quantity says so, so it can miss the decomposition that ends a real window. It assumes that by-products never return, so that an uphill cycle can run, that a dose of Si or B limits itself, and that just one layer of a compound film can react in a cycle, and mixes freely. It also assumes that H and a co-reactant's own species don't crowd the precursor's, though in DFT's layers they do. Many windows rest on that, so a note gives rev-vdW-DF2's value with shared crowding where it differs. Each cycle has its own list of steps, whose choice can change a carbon-bearing precursor's growth hundreds of times, and decide whether there is any. A full layer can jam, since a step's products need their whole size in it, which can give a false lack of growth. Growth can be very sensitive to those sizes: making one residue 7% smaller cut one cycle's a hundredfold, and giving fragments that differ only in H their own sizes, in place of one, moved some onsets by over 200 K, in several functionals alike. Growth counts as the film's where it's near its composition, the precursor doesn't go on depositing with its residues, and no one foreign solid stays favoured, with over one atom a nm² of its foreign elements on the face, through all the doses (in unlimited growth, the precursor's) of the last cycle, or of most of the last ones where they swing. One usually is after some dose, so a real film may be impure. Growth doesn't count as self-limited where a longer dose of the precursor, or of a co-reactant with Al or Zn, was found to raise the deposit steeply, to several layers. All four functionals put every checked deposition from a halide, a carbonyl or RuO4 too far uphill, by about half of its enthalpy's mean size, so a lack of growth, or etching, may be false even where they agree. This model missed our pass mark against published processes (70% of each outcome right, and temperatures within 50 K, better than guessing their median and 75% in order). So did an earlier version, whose cases guided its changes. It ran at its own doses, on flat faces, and is fitted to no case, but wasn't built blind to any. Growth counted, self-limited or not, at any temperature that the paper tried, unless one foreign solid stayed favoured. The figures are rev-vdW-DF2's. Its new cases are too few for a pass. Of 6 processes that grew the metal, it grew it in 3, but all of those are just old cases with one more dose. In 6 that grew an oxide or a nitride, it grew no metal, but nothing else either. For 7 precursors, its temperatures of decomposition were a mean 219 K from the published ones (42% of the absolute temperature; +162 K with its sign), or 120 K (23%; +40 K) if their carbon can become graphite, against 85 K for guessing their median. Many of the published ones are only upper bounds, and one is disputed. On the old cases, which are no test of the changes, it grew the metal in 19 of the 24 that did (RPBE in 4, and rev-vdW-DF2 in 2 if every adsorbate crowds every other), and wrongly in 3 of the 11 that didn't. It was off by 78 K (16%; +58 K) in 18 lowest reported temperatures of growth, against 47 K for guessing, and by 267 K (50%; +255 K) in 8 of decomposition, or 126 K (24%; +37 K) with graphite, against 86 K. Temperatures outside 50 to 650 °C count as those ends, and without graphite 9 of the 15 precursors didn't decompose below 650 °C. Most of the processes that grew the metal burn the ligands of Ru, Rh or Ir, and none confirms the model's growth from a chloride, or of a silicide or an aluminide. The model also missed our pass mark on published processes for Co, Cu, Ni, Pt, W and four nitrides, with no silicide or aluminide among them. They were listed beforehand, but the model was then changed after runs on closely related cycles, and a few weren't calculated. In rev-vdW-DF2 it grew the metal in 13 of 15 that did (7 if every adsorbate crowds every other, and 4 in RPBE), though two of those were only a Cu precursor's own decomposition. The count stayed at 13 until more of nitrogen's steps were added, which made it 14, but that came after these results had been seen, so the gain is no test. It grew the metal in just 2 of 12 more that had been set aside as poorer tests. It grew a conducting nitride in 2 of 10 that did, and only from 450 °C. Of 28 that gave an oxide, another nitride or nothing, it wrongly grew the conductor in 11 (4 with that crowding), and nothing in 14. With O₂ or O₃ as the only co-reactant, all 12 processes of Co, Cu, Ni and W really gave oxides, but it gave the metal in 7. It was off by a mean 122 K (23% of the absolute temperature; +89 K with its sign) in 11 lowest reported temperatures of growth, most of all on the nitrides, against 79 K for guessing their median. In 11 temperatures of decomposition, many only bounds and none on Cu or Ni, it was off by 264 K (51%; +264 K), or 135 K (26%; +84 K) with graphite, against 66 K. Those figures count as 650 °C the 2 that didn't grow below that, and the 7 that didn't decompose (1 with graphite)."], "members": [{"member": "η₂-CuAl(001)", "note": "For this halide the functionals may err downhill. rev-vdW-DF2's enthalpy of 1/4 [CuI]4(g) → Cu(s) + 1/2 I2(g) at 25 °C is 0.16 eV, 62% under ωB97M-V's 0.42 (which uses the metal's measured sublimation), and optB88-vdW's is near it. So their growth, above all by the precursor alone, may be false or begin too cold. Any metal from the precursor by itself grows at this compound face's rates, though it would soon cover the face, so such growth may be false. In rev-vdW-DF2 CuI's dose is over 10,000 times its vapour pressure at 50 to 175 °C, so it would probably just condense there. The model doesn't let it, so any growth there may be false. Near or below the simulated amounts of Cl*, DFT's layers rebuild the face or react, so their saturation is unsure, and a real face may go on reacting.", "rev-vdW-DF2": 0.0, "r²SCAN+rVV10": 0.0, "optB88-vdW": 0.0, "RPBE": 0.0}, {"member": "θ-CuAl₂(001)", "note": "For this halide the functionals may err downhill. rev-vdW-DF2's enthalpy of 1/4 [CuI]4(g) → Cu(s) + 1/2 I2(g) at 25 °C is 0.16 eV, 62% under ωB97M-V's 0.42 (which uses the metal's measured sublimation), and optB88-vdW's is near it. So their growth, above all by the precursor alone, may be false or begin too cold. Any metal from the precursor by itself grows at this compound face's rates, though it would soon cover the face, so such growth may be false. In rev-vdW-DF2 CuI's dose is over 10,000 times its vapour pressure at 50 to 175 °C, so it would probably just condense there. The model doesn't let it, so any growth there may be false. Near or below the simulated amounts of Cu*, Cl* and I*, DFT's layers rebuild the face or react, so their saturation is unsure, and a real face may go on reacting.", "rev-vdW-DF2": 0.0, "r²SCAN+rVV10": 0.0, "optB88-vdW": 0.0, "RPBE": 0.0}, {"member": "θ-CuAl₂(101)", "note": "For this halide the functionals may err downhill. rev-vdW-DF2's enthalpy of 1/4 [CuI]4(g) → Cu(s) + 1/2 I2(g) at 25 °C is 0.16 eV, 62% under ωB97M-V's 0.42 (which uses the metal's measured sublimation), and optB88-vdW's is near it. So their growth, above all by the precursor alone, may be false or begin too cold. Any metal from the precursor by itself grows at this compound face's rates, though it would soon cover the face, so such growth may be false. In rev-vdW-DF2 CuI's dose is over 10,000 times its vapour pressure at 50 to 175 °C, so it would probably just condense there. The model doesn't let it, so any growth there may be false. Near or below the simulated amounts of Cu*, Cl* and I*, DFT's layers rebuild the face or react, so their saturation is unsure, and a real face may go on reacting.", "rev-vdW-DF2": 0.0, "r²SCAN+rVV10": 0.0, "optB88-vdW": 0.0, "RPBE": 0.0}], "agreement": {"margin": 25.0, "all methods but RPBE": {"on_each_member's_sign": {"agree": 0, "disagree": 0, "too_close_to_tell": 3}, "on_each_pair's_order": {"agree": 0, "disagree": 0, "too_close_to_tell": 3}}, "all methods": {"on_each_member's_sign": {"agree": 0, "disagree": 0, "too_close_to_tell": 3}, "on_each_pair's_order": {"agree": 0, "disagree": 0, "too_close_to_tell": 3}}, "r²SCAN+rVV10 against rev-vdW-DF2": {"on_each_member's_sign": {"agree": 0, "disagree": 0, "too_close_to_tell": 3}, "on_each_pair's_order": {"agree": 0, "disagree": 0, "too_close_to_tell": 3}, "mean_difference": 0.0, "mean_absolute_difference_as_percent_of_the_mean_size": null, "mean_absolute_difference_in_changes_between_members_as_percent_of_their_mean_size": null}, "optB88-vdW against rev-vdW-DF2": {"on_each_member's_sign": {"agree": 0, "disagree": 0, "too_close_to_tell": 3}, "on_each_pair's_order": {"agree": 0, "disagree": 0, "too_close_to_tell": 3}, "mean_difference": 0.0, "mean_absolute_difference_as_percent_of_the_mean_size": null, "mean_absolute_difference_in_changes_between_members_as_percent_of_their_mean_size": null}, "RPBE against rev-vdW-DF2": {"on_each_member's_sign": {"agree": 0, "disagree": 0, "too_close_to_tell": 3}, "on_each_pair's_order": {"agree": 0, "disagree": 0, "too_close_to_tell": 3}, "mean_difference": 0.0, "mean_absolute_difference_as_percent_of_the_mean_size": null, "mean_absolute_difference_in_changes_between_members_as_percent_of_their_mean_size": null}}}]}